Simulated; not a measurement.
{"formula": "AgTcF6", "space_group": "R-3", "property": "magnetic ground state among collinear orders", "method": {"name": "r²SCAN", "program": "dft", "known_error": "On oxides and halides that come out as metals without a U in our tests, it told rightly whether a magnet has a net moment or is an antiferromagnet in 25 of 44, and gave moments to 32 of 38 that have no magnetic order. Its competing phases and elements may have used any of our builds. Put on one zero, their energies agreed within 0.13 meV per atom in nine of ten, but about one magnetic run in fifty ended in another state."}, "notes": ["The moments are spins alone, and a site's is that within a sphere whose radius is about 0.4 of its atom's shortest bond. That holds only a third to three quarters of a 4d or 5d ion's spin.", "The polarisation is averaged over about 0.1 eV.", "Without a U, r²SCAN can turn an insulating oxide or halide with moments into a metal.", "r²SCAN can give a metal moments that are too large, or that the real one lacks, and can choose the wrong order."], "caution": "Some of these results are doubtful; see the notes after them.", "values": {"magnetic_order": "ferromagnetic", "kind_of_order_is_decided_in_this_method": true, "net_moment_μB_per_formula_unit": 2.0, "magnetisation_T": 0.2, "site_moments_μB": {"Ag": -0.2, "Tc": 1.3, "F": 0.04}, "spin_polarisation_at_fermi_level_percent": 100, "whole_band_gap_of_the_insulating_spin_eV": 2.54, "list_of_orders": [{"order": "parallel spins", "energy_meV_per_magnetic_atom": 0}, {"order": "spins opposed in 2/3 of the Tc–Tc pairs at 5.19 Å and 2/3 at 5.76 Å", "energy_meV_per_magnetic_atom": 40}, {"order": "spins opposed in 2/3 of the Tc–Tc pairs at 5.19 Å and 1/3 at 5.76 Å", "energy_meV_per_magnetic_atom": 51}, {"order": "spins opposed in none of the Tc–Tc pairs at 5.19 Å and all at 5.76 Å", "energy_meV_per_magnetic_atom": 59}]}, "structure": {"cell": {"a": 5.19, "c": 14.754}, "sites": [["Ag", "3a", 0, 0, 0], ["Tc", "3b", 0, 0, 0.5], ["F", "18f", 0.017, 0.3064, 0.4258]], "relaxed_in": "r²SCAN", "starting_structure": "a guess, made by putting other elements into another crystal's structure, and relaxing or resizing it with learned potentials"}, "ground_state": {"method": "r²SCAN", "program": "dft", "energy_above_hull_meV_per_atom": 0}, "notes_on_the_results": {"notes": ["By their coarse meshes of k-points, the list's energies can be several meV off.", "Learned potentials relaxed some other structures of this formula and put them higher, and DFT didn't calculate them, so one may still be lower.", "This is the lowest state found from 14 collinear starts. The list's distances and energies, per Tc, are from rougher runs with fewer k-points, on the structure relaxed from parallel spins. With the two compared states relaxed and with the full k-points, the best other state lies 25 meV per Tc higher. The list leaves out further states, from +66 up.", "The best other state has relaxed into a structure that differs from the ground state's by a strain of up to 2.9% and shifts of up to 0.06 Å. A start with parallel spins that is relaxed from there reaches no clearly lower form.", "The Tc ions lie on a symmetry axis and, by a rough count from the net moment, may have their d level partly filled. Uniform strains that split it led to no clearly lower state, but no run started from a Jahn–Teller distortion that alternates from ion to ion. So r²SCAN could have missed a gap that needs such a distortion, or an order of the orbitals or charges.", "It is a half-metal, with its gap in the minority spin."]}}